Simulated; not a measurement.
{"film": "amorphous In–Ga–Zn oxide (In:Ga:Zn = 5:1:6)", "defect": "an added N₂ molecule", "series": "N₂ molecules in amorphous In–Ga–Zn oxide (In:Ga:Zn = 5:1:6), from site to site", "method": "Plane-wave PAW DFT in our DFT code, at the one k-point (¼, ¼, ¼) and at the film's own fixed lattice. r²SCAN found the structures, with the middle of a smooth cutoff at 330 eV in the searches and then at 540 eV. HSE06, DD-PBE0 and HISS are single points at those structures, at 510 eV. DD-PBE0 has 1/ε∞ = 0.256 of exact exchange, by the film's calculated ε∞, and HISS is a double range-separated hybrid. An even number of electrons was relaxed without spin, and then tested for a lower magnetic state in r²SCAN, but not in the hybrids. \"HSE06, relaxed\" is no single point, but has each structure converged again in HSE06. At each charge DFT relaxed starting structures about the site. Where a first round of those gave a form of the wanted sort, with an even number of electrons, a learned potential proposed more. The lowest form of that sort was taken, which needn't be the lowest in the cell. Where hops were searched, it then settled, step by step, into any lower minimum that it reaches with its charge kept, either over less than 0.2 eV or, if that minimum is no hop away, by a way no higher than its lowest hop. The film wasn't annealed about it. Only whole, neutral N₂ was searched. The first starts lay within about 3.5 Å of the chosen O, and were followed wherever they relaxed to. No dispersion correction was added, which would lower a molecule's energy in the film. Its turning and rattling are treated as harmonic vibrations, which is crude in a wide void. A formation energy counts from the free molecule at rest. The edges are from a 2×2×2 mesh through Γ. Electrons that spread over more than a quarter of the atoms are the band's, and give no value. Atoms' charges and spins, lengths and harmonic wavenumbers are r²SCAN's, the last with all but the defect's own atoms held. A free energy adds the ideal gases, those atoms' modes and an O₂'s spin states, less the chosen O's three modes for each O of the film that those atoms include or replace, and no other change in the film's vibrations or edges. To see whether the glass itself had relaxed, each of r²SCAN's forms was undone and relaxed, which can miss a gain. A form one hop away wasn't, and may include one. It's the end of a hop that was recorded, and others may end lower. In, Ga and Zn count as bonded to O, F or N within 2.65, 2.35 and 2.5 Å, and to Cl within 0.35 more. Two anions are bonded within 2.1 Å, or 2.3 with Cl. A metal's count of O leaves out an added O₂. Its bond to O is broken or made if it passes that length by 0.15 Å on both sides. Coordinates are in Å from the middle of the defect's anions, or from the O that has most of a lone hole, as are a form's distances to the chosen site and to other forms. The film's change leaves out any atom that is added or taken out, with its bonds.", "film's_making": "The film is modelled by 7 cubic, periodic and stoichiometric cells of 162 atoms, with no surface and no hydrogen of their own. A learned potential cooled each from a melt, at 10 K/ps from 1,900 to 700 K, at no pressure. 1 more of this film's cells was dropped for beginning to crystallise. r²SCAN relaxed the cells to zero pressure, though a cube keeps a shear stress of about 1 GPa, and aged them: it put a vacancy (neutral, and +2) or a proton at each O, or a hydride beside each metal atom, relaxed, undid that and relaxed again, and kept any form that was over 0.04 eV lower with no O–O or metal–metal bond. A wider search can still find lower ones. A sputtered or ALD film isn't made so, and its structure may differ.", "known_errors": "At 30 sites of ten such defects in three compositions, r²SCAN's search was repeated with up to twice the starts and other random shakes. Of their 55 forms, 51 kept their energy within 0.05 eV. The other four differed by 0.3 to 0.5 eV (20 to 35% of r²SCAN's mean gap), two each way, so a search can miss a lower form. In cells four times as large, relaxed again in r²SCAN at the lower cutoff and with no new search, 55 formation energies moved by 0.13 eV, and 39 levels by 0.12 (root mean squares; both about 9% of that gap). Those of charged added O, of two holes and of two trapped electrons moved by up to 0.5. At the same structures, 16 r²SCAN levels differed in VASP by 0.04 eV, and 47 formation energies by 0.08 (root mean squares; 3 and 6% of that gap).", "lab_check": "No energy or level of this defect in an amorphous film was compared with a measurement, so those and their trends with composition are unchecked.", "cell": {"atoms": "In30 Ga6 Zn36 O90", "side_Å": 12.75, "film's_density_g/cm³": 6.14}, "site": "cell 6, site 85, an O that was chosen beside its cell's widest void", "cell's_gap_eV": {"r²SCAN": 1.11, "HSE06": 2.22, "DD-PBE0": 2.97, "HISS": 3.1, "HSE06, relaxed": 2.29}, "charges": [{"charge": "0", "starting_structures": "27", "it_is": "an N₂ molecule", "bonds": ["N–N at 1.095 Å"], "its_anions": [{"atom": "N", "its_metals_(and_how_many_O_each_has)": "none", "Bader_charge_e": -0.03}, {"atom": "N", "its_metals_(and_how_many_O_each_has)": "In at 2.57 Å (5 O)", "Bader_charge_e": -0.09}], "from_the_chosen_site_Å": 2.78, "film's_change": {"furthest_move": "O by 0.29 Å"}, "atoms_within_3.5_Å_xyz": "N -0.23 0.33 0.38; N 0.23 -0.33 -0.38; O 2.15 -0.34 1.53; Zn 0.59 -0.32 2.70; O -1.30 -1.02 2.26; O 0.36 2.78 0.02; O -0.51 -0.13 -2.77; Zn -2.48 0.34 1.55; O -2.43 1.67 -0.01; O -1.74 -2.24 -0.83; In 1.45 -0.76 -2.60; Zn 2.03 2.23 -0.67; Zn -1.43 -2.56 1.14; Ga -1.32 2.88 -0.74; O 2.19 -2.18 -1.15; Ga 2.88 -1.66 0.52; O 2.59 0.89 -2.01", "its_own_atoms'_wavenumbers_cm⁻¹": [2367, 306, 264, 223, 199, 141], "formation_energy_eV": {"r²SCAN": 1.08, "HSE06": 1.5, "DD-PBE0": 1.48, "HISS": 1.36, "HSE06, relaxed": 1.5}, "to_add_for_a_free_energy_eV": {"against": "1 bar of N₂", "100 °C": 0.63}}], "note_on_the_runs": "A run of rough relaxations has up to four, with the time of all and the steps of the longest.", "run_times": ["rough r²SCAN relaxations of a search, in our DFT code, 8 runs (162 to 164 atoms): 68 to 1,617 s each on 4 vCPUs (AMD EPYC, Intel Xeon).", "relaxations with a learned potential, and not DFT (164 atoms): 6 s on one shared H100.", "r²SCAN relaxation and single point, in our DFT code, 2 runs (162 to 164 atoms): 205 to 377 s each on 8 vCPUs (AMD EPYC, Intel Xeon).", "single points in HSE06, DD-PBE0, HISS, with the search for lower states, in our DFT code (164 atoms): 42 s on one H100.", "HSE06 relaxation and single point, in our DFT code (164 atoms): 38 s on one H100.", "r²SCAN force constants by finite differences, in our DFT code, 2 runs (162 to 164 atoms): 189 to 277 s each on 8 vCPUs (AMD EPYC).", "the molecule N₂ in each method, with its modes, in our DFT code (2 atoms): 102 s on 8 vCPUs (AMD EPYC).", "rough r²SCAN relaxations of a search, in our DFT code (162 atoms): 48 s on 8 vCPUs (AMD EPYC).", "single points in HSE06, DD-PBE0, HISS, with the search for lower states, in our DFT code (162 atoms): 60 s on one H200.", "HSE06 relaxation and single point, in our DFT code (162 atoms): 27 s on one H200.", "single points in r²SCAN, HSE06, DD-PBE0, HISS, with the search for lower states, in our DFT code (162 atoms): 116 s on one H200.", "single points in HSE06, with the search for lower states, in our DFT code (162 atoms): 39 s on one H200."]}